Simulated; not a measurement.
{"material": "P-3m1 HfS₂(0001) on F-43m AlSb(110)", "family": "junctions of semiconductors and insulators", "design": {"substrate": "AlSb", "film": "HfS2", "fit": 1}, "method": "One abrupt interface between two stoichiometric slabs in vacuum, at 0 K, with the film strained to the substrate. Indices are on the axes of each space group's standard setting. Each crystal was relaxed beforehand in r²SCAN+rVV10 in VASP. The learned potential PET-MAD ranked its faces and endings, and with D3 chose the arrangement, and but for magnetic metals and some other magnets set the film's thinning and inner displacements and each slab's far face, which DFT holds as they are. r²SCAN+rVV10 in our DFT code (PAW, 480 eV, dipole correction) relaxed up to 6 Å on each side of the interface, and the same atoms of each slab alone, for up to three pairs of endings. The values are those of the pair with the highest work of separation less the cost of its two cuts, which is the potential's less what the bare slabs gain in DFT. Band edges are those of the unstrained bulk crystals in HSE06, plus any spin–orbit shift from r²SCAN in VASP, lined up by the atoms' potentials in each slab's middle, and followed to the interface along any field there.", "check_against_measurements": {"summary": "The valence offsets were compared with published measurements on 103 pairs, whatever face was measured, and the conduction offsets on 40, many of them derived from measured gaps. They were 0.91 and 0.93 eV off (root mean square). Half of the valence offsets were within 0.38 eV, but 19 missed by over 1 eV, and the worst by 3.9 eV. Sorted afterwards, those with a face that is said to be made neutral by a partly filled plane, or with a warning of a field, did no better than predicting no change, and those with a gap of over 6 eV were about 1.2 eV off. The work and the dipole are unchecked. About a fifth of the library was added after this comparison: most of its magnets, ordered alloys and semimetals, every crystal of over 24 atoms, and those with Pr, Nd or a noble gas.", "properties": {"valence offset": {"bar": "missed, with a mean error in a change of 0.92 eV, against a bar of 0.35 and 1.76 for predicting no change", "least_change_taken_as_resolved": "0.95 eV"}, "conduction offset": {"bar": "missed, with a mean error in a change of 0.70 eV, against a bar of 0.35 and 1.42 for predicting no change", "least_change_taken_as_resolved": "0.95 eV"}}}, "known_limit": "Our DFT code often warns that a k-mesh, which is shifted off Γ, lacks the crystal's symmetry. For 107 bulk crystals with that warning, the HSE06 gaps were within 0.1 eV of VASP's. Its effect on the slabs is untested.", "warnings": ["Nothing tests how far the two crystals would react in time, or whether this interface could be grown. Other faces, endings or oxygen contents can give very different values."], "substrate": {"formula": "AlSb", "space_group": "F-43m", "lattice_lengths_A": [6.165, 6.165, 6.165], "face": "(110)", "cells_in_the_ending": 1, "outer_planes_before_relaxing": "AlSb, AlSb at 2.2 Å", "on_the_relaxed_bare_face": "each element's outermost atom lies at a depth of 0.0 Å for Sb and 0.8 Å for Al", "hse06_gap_eV": 1.55, "r2scan_rvv10_gap_without_spin_orbit_coupling_eV": 1.45, "spin_orbit_coupling_included": true, "bare_ionisation_energy_eV": 5.07, "bare_electron_affinity_eV": 3.51}, "film": {"formula": "HfS2", "space_group": "P-3m1", "lattice_lengths_A": [3.63, 3.63, 5.885], "face": "(0001)", "cells_in_the_ending": 1, "outer_planes_before_relaxing": "S, Hf at 1.4 Å, S at 2.9 Å", "on_the_relaxed_bare_face": "each element's outermost atom lies at a depth of 0.0 Å for S and 1.4 Å for Hf", "note": "The lattice lengths are the unstrained crystal's, and the bare levels the strained film's.", "hse06_gap_eV": 1.85, "r2scan_rvv10_gap_without_spin_orbit_coupling_eV": 1.33, "spin_orbit_coupling_included": true, "bare_ionisation_energy_eV": 6.79, "bare_electron_affinity_eV": 4.95}, "fit": "12 cells of HfS₂(0001) on 5 of AlSb(110), with [1-210] along [1-11], in 134.4 Å² and 254 atoms; the film is strained by +0.1% and −1.9% in the plane and +0.8% along its normal", "values": {"valence_offset_eV": -1.46, "conduction_offset_eV": -1.16, "work_of_separation_J_per_m2": 0.2, "shortest_distance_across_A": 3.48, "interface_dipole_eV": 0.27, "alignment": "staggered (type II), with the lower conduction edge in HfS₂ and the higher valence edge in AlSb"}, "standard_errors": {}, "definitions": {"valence_offset_eV": "The film's valence edge less the substrate's.", "conduction_offset_eV": "The film's conduction edge less the substrate's.", "work_of_separation_J_per_m2": "The energy to part the interface into two relaxed slabs, with the film still strained.", "shortest_distance_across_A": "The shortest distance between an atom of the substrate and one of the film.", "interface_dipole_eV": "How far joining raises the film's levels against the substrate's, from where a common vacuum level puts them."}, "search": ["the learned potential PET-MAD, with D3's dispersion, relaxed 32 placings, and has a work of separation of 0.21 J/m² for this one", "AlSb ends, before relaxing and in one cell of its face, in AlSb, AlSb at 2.2 Å", "HfS₂ ends, before relaxing and in one cell of its face, in S, Hf at 1.4 Å, S at 2.9 Å"], "other_endings": [], "bonding": "shortest distance across 3.48 Å (S–Sb, the film's atom first); contacts within 1.17 times their covalent radii and 0.7 Å of both atoms' shortest: none", "structure": {"cell_A": [[-8.719, 6.165, 0.0], [-4.359, -12.33, 0.0], [0.0, 0.0, 60.48]], "symbols": "Al Sb Al Sb Al Sb Al Sb Al Sb Al Sb Al Sb Al Sb Al Sb Al Sb Al Sb Al Sb Al Sb Al Sb Al Sb Al Sb Al Sb Al Sb Al Sb Al Sb Al Sb Al Sb Al Sb Al Sb Al Sb Al Sb Al Sb Al Sb Al Sb Al Sb Al Sb Al Sb Al Sb Al Sb Al Sb Al Sb Al Sb Al Sb Al Sb Al Sb Al Sb Al Sb Al Sb Al Sb Al Sb Al Sb Al Sb Al Sb Al Sb Al Sb Al Sb Al Sb Al Sb Al Sb Al Sb S Hf S S Hf S S Hf S S Hf S S Hf S S Hf S S Hf S S Hf S S Hf S S Hf S S Hf S S Hf S S Hf S S Hf S S Hf S S Hf S S Hf S S Hf S S Hf S S Hf S S Hf S S Hf S S Hf S S Hf S S Hf S S Hf S S Hf S S Hf S S Hf S S Hf S S Hf S S Hf S S Hf S S Hf S S Hf S S Hf S S Hf S S Hf S S Hf S S Hf S S Hf S S Hf S S Hf S S Hf S S Hf S S Hf S S Hf S S Hf S", "substrate_atoms": 110, "positions_from_the_learned_potential_A": [[-8.73, -5.68, 7.95], [-6.54, -4.43, 7.14], [-6.54, -3.11, 9.46], [-8.72, -1.56, 9.6], [-8.72, -6.14, 11.76], [-6.54, -4.59, 11.72], [-6.54, -3.08, 13.92], [-8.72, -1.54, 13.92], [-8.72, -6.17, 16.1], [-6.54, -4.62, 16.1], [-6.54, -3.08, 18.28], [-8.72, -1.54, 18.28], [-8.72, -6.17, 20.46], [-6.54, -4.62, 20.46], [-6.54, -3.08, 22.64], [-8.72, -1.54, 22.64], [-8.72, -6.16, 24.81], [-6.54, -4.61, 24.82], [-6.54, -3.13, 27.08], [-8.72, -1.58, 26.94], [-8.73, -5.67, 28.65], [-6.54, -4.41, 29.42], [-8.73, 0.49, 7.95], [-6.54, 1.73, 7.14], [-6.54, 3.06, 9.46], [-8.72, 4.61, 9.6], [-8.72, 0.02, 11.76], [-6.54, 1.57, 11.72], [-6.54, 3.08, 13.92], [-8.72, 4.62, 13.92], [-8.72, 0.0, 16.1], [-6.54, 1.54, 16.1], [-6.54, 3.08, 18.28], [-8.72, 4.62, 18.28], [-8.72, -0.0, 20.46], [-6.54, 1.54, 20.46], [-6.54, 3.08, 22.64], [-8.72, 4.62, 22.64], [-8.72, 0.02, 24.8], [-6.53, 1.57, 24.83], [-6.54, 3.04, 27.1], [-8.72, 4.59, 26.95], [-8.72, 0.45, 28.62], [-6.56, 1.72, 29.41], [-4.37, -5.68, 7.95], [-2.18, -4.43, 7.14], [-2.18, -3.11, 9.46], [-4.36, -1.56, 9.6], [-4.36, -6.14, 11.76], [-2.18, -4.59, 11.72], [-2.18, -3.08, 13.92], [-4.36, -1.54, 13.92], [-4.36, -6.17, 16.1], [-2.18, -4.62, 16.1], [-2.18, -3.08, 18.28], [-4.36, -1.54, 18.28], [-4.36, -6.17, 20.46], [-2.18, -4.62, 20.46], [-2.18, -3.08, 22.64], [-4.36, -1.54, 22.64], [-4.36, -6.15, 24.81], [-2.18, -4.6, 24.83], [-2.18, -3.13, 27.1], [-4.36, -1.57, 26.95], [-4.38, -5.68, 28.63], [-2.18, -4.46, 29.41], [-4.37, 0.49, 7.95], [-6.54, -10.6, 7.14], [-6.54, -9.27, 9.46], [-8.72, -7.72, 9.6], [-4.36, 0.02, 11.76], [-6.54, -10.76, 11.72], [-6.54, -9.25, 13.92], [-8.72, -7.71, 13.92], [-4.36, 0.0, 16.1], [-6.54, -10.79, 16.1], [-6.54, -9.25, 18.28], [-8.72, -7.71, 18.28], [-4.36, -0.0, 20.46], [-6.54, -10.79, 20.46], [-6.54, -9.25, 22.64], [-8.72, -7.71, 22.64], [-4.35, 0.02, 24.8], [-6.54, -10.75, 24.84], [-6.54, -9.29, 27.12], [-8.72, -7.72, 26.98], [-4.38, 0.47, 28.62], [-6.55, -10.64, 29.43], [-4.37, -11.84, 7.95], [-10.9, -4.43, 7.14], [-10.9, -3.11, 9.46], [-4.36, -7.72, 9.6], [-4.36, -12.31, 11.76], [-10.9, -4.59, 11.72], [-10.9, -3.08, 13.92], [-4.36, -7.71, 13.92], [-4.36, -12.33, 16.1], [-10.9, -4.62, 16.1], [-10.9, -3.08, 18.28], [-4.36, -7.71, 18.28], [-8.72, 6.17, 20.46], [-10.9, -4.62, 20.46], [-10.9, -3.08, 22.64], [-4.36, -7.71, 22.64], [-4.37, -12.31, 24.8], [-10.9, -4.6, 24.83], [-10.91, -3.13, 27.1], [-4.37, -7.73, 26.96], [-4.36, -11.86, 28.62], [-10.91, -4.42, 29.43], [-7.9, -1.61, 53.34], [-9.96, -1.44, 51.89], [-9.11, -3.34, 50.44], [-7.91, -1.64, 47.43], [-9.98, -1.48, 45.98], [-9.13, -3.37, 44.53], [-7.91, -1.64, 41.5], [-9.98, -1.48, 40.05], [-9.13, -3.37, 38.6], [-7.96, -1.67, 35.6], [-10.0, -1.52, 34.12], [-9.15, -3.42, 32.69], [-8.26, -5.21, 53.34], [-10.32, -5.04, 51.89], [-9.48, -6.94, 50.44], [-8.28, -5.24, 47.43], [-10.34, -5.08, 45.98], [-9.5, -6.97, 44.53], [-8.28, -5.24, 41.5], [-10.34, -5.08, 40.05], [-9.5, -6.97, 38.6], [-8.32, -5.27, 35.62], [-10.37, -5.12, 34.16], [-9.52, -7.01, 32.69], [-8.62, -8.81, 53.34], [-6.33, 3.69, 51.89], [-5.48, 1.8, 50.44], [-8.64, -8.84, 47.43], [-6.35, 3.66, 45.98], [-5.5, 1.77, 44.53], [-8.64, -8.84, 41.5], [-6.35, 3.66, 40.05], [-5.5, 1.77, 38.6], [-8.68, -8.86, 35.63], [-6.37, 3.62, 34.15], [-5.51, 1.73, 32.74], [-4.63, -0.07, 53.34], [-6.69, 0.1, 51.89], [-5.85, -1.8, 50.44], [-4.64, -0.1, 47.43], [-6.71, 0.06, 45.98], [-5.87, -1.83, 44.53], [-4.64, -0.1, 41.5], [-6.71, 0.06, 40.05], [-5.87, -1.83, 38.6], [-4.68, -0.15, 35.63], [-6.73, 0.02, 34.16], [-5.89, -1.87, 32.7], [-4.99, -3.67, 53.34], [-7.05, -3.5, 51.89], [-6.21, -5.4, 50.44], [-5.01, -3.7, 47.43], [-7.07, -3.53, 45.98], [-6.23, -5.43, 44.53], [-5.01, -3.7, 41.5], [-7.07, -3.53, 40.05], [-6.23, -5.43, 38.6], [-5.04, -3.73, 35.63], [-7.1, -3.57, 34.18], [-6.26, -5.47, 32.75], [-5.35, -7.26, 53.34], [-7.42, -7.1, 51.89], [-6.57, -8.99, 50.44], [-5.37, -7.29, 47.43], [-7.44, -7.13, 45.98], [-6.59, -9.02, 44.53], [-5.37, -7.29, 41.5], [-7.44, -7.13, 40.05], [-6.59, -9.02, 38.6], [-5.39, -7.34, 35.63], [-7.46, -7.17, 34.19], [-6.63, -9.06, 32.74], [-5.72, -10.86, 53.34], [-3.42, 1.64, 51.89], [-2.58, -0.26, 50.44], [-5.73, -10.89, 47.43], [-3.44, 1.6, 45.98], [-2.6, -0.29, 44.53], [-5.73, -10.89, 41.5], [-3.44, 1.6, 40.05], [-2.6, -0.29, 38.6], [-5.74, -10.93, 35.62], [-3.46, 1.56, 34.21], [-2.64, -0.32, 32.71], [-1.72, -2.13, 53.34], [-3.78, -1.96, 51.89], [-2.94, -3.86, 50.44], [-1.74, -2.16, 47.43], [-3.8, -1.99, 45.98], [-2.96, -3.89, 44.53], [-1.74, -2.16, 41.5], [-3.8, -1.99, 40.05], [-2.96, -3.89, 38.6], [-1.76, -2.19, 35.6], [-3.83, -2.03, 34.18], [-3.0, -3.92, 32.74], [-2.08, -5.72, 53.34], [-4.15, -5.55, 51.89], [-3.3, -7.45, 50.44], [-2.1, -5.75, 47.43], [-4.17, -5.59, 45.98], [-3.32, -7.48, 44.53], [-2.1, -5.75, 41.5], [-4.17, -5.59, 40.05], [-3.32, -7.48, 38.6], [-2.11, -5.8, 35.59], [-4.19, -5.63, 34.19], [-3.37, -7.51, 32.68], [-11.17, -3.15, 53.34], [-4.51, -9.15, 51.89], [-12.38, -4.88, 50.44], [-11.18, -3.18, 47.43], [-4.53, -9.19, 45.98], [-12.4, -4.91, 44.53], [-11.18, -3.18, 41.5], [-4.53, -9.19, 40.05], [-12.4, -4.91, 38.6], [-11.2, -3.21, 35.59], [-4.56, -9.22, 34.16], [-12.44, -4.95, 32.7], [-11.53, -6.75, 53.34], [-0.51, -0.42, 51.89], [-8.39, 3.85, 50.44], [-11.55, -6.78, 47.43], [-0.53, -0.45, 45.98], [-8.41, 3.82, 44.53], [-11.55, -6.78, 41.5], [-0.53, -0.45, 40.05], [-8.41, 3.82, 38.6], [-11.57, -6.82, 35.59], [-0.56, -0.5, 34.15], [-8.44, 3.78, 32.68], [-7.53, 1.98, 53.34], [-9.6, 2.15, 51.89], [-8.75, 0.25, 50.44], [-7.55, 1.95, 47.43], [-9.62, 2.12, 45.98], [-8.77, 0.22, 44.53], [-7.55, 1.95, 41.5], [-9.62, 2.12, 40.05], [-8.77, 0.22, 38.6], [-7.58, 1.92, 35.6], [-9.64, 2.08, 34.16], [-8.79, 0.2, 32.67]], "relaxed_positions_A": [[-8.73, -5.68, 7.95], [-6.54, -4.43, 7.14], [-6.54, -3.11, 9.46], [-8.72, -1.56, 9.6], [-8.72, -6.14, 11.76], [-6.54, -4.59, 11.72], [-6.54, -3.08, 13.92], [-8.72, -1.54, 13.92], [-8.72, -6.17, 16.1], [-6.54, -4.62, 16.1], [-6.54, -3.08, 18.28], [-8.72, -1.54, 18.28], [-8.72, -6.17, 20.46], [-6.54, -4.62, 20.46], [-6.54, -3.08, 22.64], [-8.72, -1.54, 22.64], [-8.72, -6.16, 24.8], [-6.54, -4.61, 24.82], [-6.54, -3.12, 27.06], [-8.72, -1.58, 26.96], [-8.73, -5.69, 28.67], [-6.54, -4.4, 29.42], [-8.73, 0.49, 7.95], [-6.54, 1.73, 7.14], [-6.54, 3.06, 9.46], [-8.72, 4.61, 9.6], [-8.72, 0.02, 11.76], [-6.54, 1.57, 11.72], [-6.54, 3.08, 13.92], [-8.72, 4.62, 13.92], [-8.72, 0.0, 16.1], [-6.54, 1.54, 16.1], [-6.54, 3.08, 18.28], [-8.72, 4.62, 18.28], [-8.72, 0.0, 20.46], [-6.54, 1.54, 20.46], [-6.54, 3.08, 22.64], [-8.72, 4.62, 22.64], [-8.72, 0.01, 24.8], [-6.54, 1.56, 24.83], [-6.54, 3.05, 27.06], [-8.72, 4.6, 26.97], [-8.72, 0.44, 28.64], [-6.56, 1.74, 29.4], [-4.37, -5.68, 7.95], [-2.18, -4.43, 7.14], [-2.18, -3.11, 9.46], [-4.36, -1.56, 9.6], [-4.36, -6.14, 11.76], [-2.18, -4.59, 11.72], [-2.18, -3.08, 13.92], [-4.36, -1.54, 13.92], [-4.36, -6.17, 16.1], [-2.18, -4.62, 16.1], [-2.18, -3.08, 18.28], [-4.36, -1.54, 18.28], [-4.36, -6.17, 20.46], [-2.18, -4.62, 20.46], [-2.18, -3.08, 22.64], [-4.36, -1.54, 22.64], [-4.36, -6.16, 24.8], [-2.18, -4.61, 24.83], [-2.18, -3.12, 27.06], [-4.37, -1.57, 26.97], [-4.37, -5.7, 28.66], [-2.18, -4.43, 29.39], [-4.37, 0.49, 7.95], [-6.54, -10.6, 7.14], [-6.54, -9.27, 9.46], [-8.72, -7.72, 9.6], [-4.36, 0.02, 11.76], [-6.54, -10.76, 11.72], [-6.54, -9.25, 13.92], [-8.72, -7.71, 13.92], [-4.36, 0.0, 16.1], [-6.54, -10.79, 16.1], [-6.54, -9.25, 18.28], [-8.72, -7.71, 18.28], [-4.36, 0.0, 20.46], [-6.54, -10.79, 20.46], [-6.54, -9.25, 22.64], [-8.72, -7.71, 22.64], [-4.36, 0.01, 24.8], [-6.54, -10.77, 24.84], [-6.54, -9.28, 27.09], [-8.72, -7.73, 26.99], [-4.37, 0.45, 28.65], [-6.54, -10.61, 29.42], [-4.37, -11.84, 7.95], [-10.9, -4.43, 7.14], [-10.9, -3.11, 9.46], [-4.36, -7.72, 9.6], [-4.36, -12.31, 11.76], [-10.9, -4.59, 11.72], [-10.9, -3.08, 13.92], [-4.36, -7.71, 13.92], [-4.36, -12.33, 16.1], [-10.9, -4.62, 16.1], [-10.9, -3.08, 18.28], [-4.36, -7.71, 18.28], [-8.72, 6.17, 20.46], [-10.9, -4.62, 20.46], [-10.9, -3.08, 22.64], [-4.36, -7.71, 22.64], [-4.36, -12.32, 24.8], [-10.9, -4.61, 24.83], [-10.9, -3.12, 27.07], [-4.36, -7.73, 26.98], [-4.36, -11.88, 28.65], [-10.91, -4.41, 29.42], [-7.9, -1.62, 53.37], [-9.97, -1.45, 51.91], [-9.12, -3.35, 50.46], [-7.92, -1.65, 47.45], [-9.99, -1.49, 46.0], [-9.14, -3.38, 44.55], [-7.92, -1.65, 41.52], [-9.99, -1.49, 40.07], [-9.14, -3.38, 38.62], [-7.95, -1.67, 35.61], [-10.0, -1.52, 34.12], [-9.15, -3.42, 32.69], [-8.27, -5.22, 53.37], [-10.33, -5.05, 51.91], [-9.49, -6.95, 50.46], [-8.28, -5.25, 47.45], [-10.35, -5.08, 46.0], [-9.51, -6.98, 44.55], [-8.28, -5.25, 41.52], [-10.35, -5.08, 40.07], [-9.51, -6.98, 38.62], [-8.32, -5.27, 35.62], [-10.37, -5.11, 34.15], [-9.52, -7.0, 32.7], [-8.63, -8.82, 53.37], [-6.33, 3.68, 51.91], [-5.49, 1.79, 50.46], [-8.65, -8.84, 47.45], [-6.35, 3.65, 46.0], [-5.51, 1.76, 44.55], [-8.65, -8.84, 41.52], [-6.35, 3.65, 40.07], [-5.51, 1.76, 38.62], [-8.68, -8.86, 35.63], [-6.37, 3.62, 34.16], [-5.51, 1.73, 32.73], [-4.63, -0.08, 53.37], [-6.7, 0.09, 51.91], [-5.85, -1.81, 50.46], [-4.65, -0.11, 47.45], [-6.72, 0.05, 46.0], [-5.87, -1.84, 44.55], [-4.65, -0.11, 41.52], [-6.72, 0.05, 40.07], [-5.87, -1.84, 38.62], [-4.68, -0.15, 35.64], [-6.73, 0.03, 34.16], [-5.89, -1.87, 32.71], [-5.0, -3.68, 53.37], [-7.06, -3.51, 51.91], [-6.22, -5.41, 50.46], [-5.01, -3.71, 47.45], [-7.08, -3.54, 46.0], [-6.24, -5.44, 44.55], [-5.01, -3.71, 41.52], [-7.08, -3.54, 40.07], [-6.24, -5.44, 38.62], [-5.04, -3.73, 35.63], [-7.1, -3.57, 34.18], [-6.25, -5.47, 32.74], [-5.36, -7.27, 53.37], [-7.42, -7.1, 51.91], [-6.58, -9.0, 50.46], [-5.38, -7.3, 47.45], [-7.44, -7.14, 46.0], [-6.6, -9.03, 44.55], [-5.38, -7.3, 41.52], [-7.44, -7.14, 40.07], [-6.6, -9.03, 38.62], [-5.39, -7.34, 35.64], [-7.46, -7.17, 34.19], [-6.63, -9.06, 32.74], [-5.72, -10.87, 53.37], [-3.43, 1.63, 51.91], [-2.58, -0.27, 50.46], [-5.74, -10.9, 47.45], [-3.45, 1.59, 46.0], [-2.6, -0.3, 44.55], [-5.74, -10.9, 41.52], [-3.45, 1.59, 40.07], [-2.6, -0.3, 38.62], [-5.75, -10.94, 35.62], [-3.46, 1.57, 34.2], [-2.64, -0.32, 32.71], [-1.73, -2.14, 53.37], [-3.79, -1.97, 51.91], [-2.95, -3.86, 50.46], [-1.74, -2.17, 47.45], [-3.81, -2.0, 46.0], [-2.97, -3.89, 44.55], [-1.74, -2.17, 41.52], [-3.81, -2.0, 40.07], [-2.97, -3.89, 38.62], [-1.75, -2.19, 35.61], [-3.83, -2.03, 34.18], [-3.0, -3.92, 32.74], [-2.09, -5.73, 53.37], [-4.15, -5.56, 51.91], [-3.31, -7.46, 50.46], [-2.11, -5.76, 47.45], [-4.17, -5.6, 46.0], [-3.33, -7.49, 44.55], [-2.11, -5.76, 41.52], [-4.17, -5.6, 40.07], [-3.33, -7.49, 38.62], [-2.11, -5.8, 35.61], [-4.19, -5.63, 34.19], [-3.36, -7.51, 32.69], [-11.17, -3.16, 53.37], [-4.52, -9.16, 51.91], [-12.39, -4.89, 50.46], [-11.19, -3.19, 47.45], [-4.54, -9.19, 46.0], [-12.41, -4.92, 44.55], [-11.19, -3.19, 41.52], [-4.54, -9.19, 40.07], [-12.41, -4.92, 38.62], [-11.2, -3.21, 35.6], [-4.56, -9.22, 34.16], [-12.44, -4.95, 32.7], [-11.54, -6.76, 53.37], [-0.52, -0.43, 51.91], [-8.4, 3.84, 50.46], [-11.55, -6.79, 47.45], [-0.54, -0.46, 46.0], [-8.42, 3.81, 44.55], [-11.55, -6.79, 41.52], [-0.54, -0.46, 40.07], [-8.42, 3.81, 38.62], [-11.57, -6.82, 35.6], [-0.56, -0.49, 34.15], [-8.43, 3.78, 32.69], [-7.54, 1.97, 53.37], [-9.6, 2.14, 51.91], [-8.76, 0.25, 50.46], [-7.56, 1.94, 47.45], [-9.62, 2.11, 46.0], [-8.78, 0.22, 44.55], [-7.56, 1.94, 41.52], [-9.62, 2.11, 40.07], [-8.78, 0.22, 38.62], [-7.58, 1.92, 35.61], [-9.65, 2.08, 34.16], [-8.79, 0.2, 32.68]], "largest_force_eV_per_A": 0.019}, "run_times": ["structure search with the learned potential PET-MAD and D3 (254 atoms): 580 s on 16 vCPUs (AMD EPYC).", "r²SCAN+rVV10 potentials and edges of a bulk crystal in our DFT code, 2 runs (2 to 3 atoms): 5 to 8 s each on 16 vCPUs (AMD EPYC).", "HSE06 band edges of a bulk crystal in our DFT code, 2 runs (2 to 3 atoms): 8 to 15 s each on 16 vCPUs (AMD EPYC).", "r²SCAN+rVV10 relaxation of a slab in our DFT code, 3 runs (110 to 254 atoms): 76 to 987 s each on 16 vCPUs (AMD EPYC).", "r²SCAN+rVV10 single point of a slab in our DFT code, 3 runs (110 to 254 atoms): 79 to 390 s each on 16 vCPUs (AMD EPYC)."]}